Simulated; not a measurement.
{"series": "Reactions at a model of a hydride (silica, as SiH(OSiH3)3), at its H–Si(OSiH3)3: [3+2] addition", "what_changes": "the molecule", "about": "These values are gathered from the members' own records, and the series may have further members that aren't given here. A pair of members is compared in the methods that have both. The methods disagree on it if two put it in opposite orders, each by more than any stated margin, and it's otherwise too close to tell if one is within that margin. Signs are counted likewise. A percentage is null where the mean size is within the margin. Agreement between methods doesn't show that they're right.", "quantities": [{"quantity": "the reaction's enthalpy at 298 K, in kJ/mol", "methods_and_checks": ["Single points in def2-TZVPD in PySCF, on ωB97X-D3(BJ) structures (or in a few cases ωB97X-V's) that the learned potential OrbMol-v2 proposed, with harmonic thermal terms. Each is one reaction of free molecules in the gas, which was listed by rule, and the pair may react faster in another way. Against measurements on small molecules, ωB97M-V missed three of our five marks. Its reaction enthalpies are off by 7 kJ/mol on average (8%) in 27 cases with no transition metal, which passed, and by 20 (24%) in 14 with one, which missed. Its 16 rates of abstraction are off threefold on average, which passed. Its 12 other rates are off twentyfold, and their changes between like cases by 106%, which missed. The worst are its only two of transition metals: Ti(NMe2)4 with NH3 is ten million times too slow, for no known reason, and Fe(CO)4 with H2, which changes spin, 20,000 times too fast. Its 20 activation energies are off by 7 kJ/mol (42%), which missed. In that order CCSD(T), which lacks that Ti case, is off by 6%, 16%, elevenfold, eightfold and 21%. Four more cases have no calculated rate. Nearly all the rates are of silanes and germanes, and none is of Mo, W, Ru, Rh or Ir, nor of an exchange between centres, a silylation, an addition to an oxo or a transfer of O. The second reactant is a small molecule that stands for one site of a surface, and its other groups only cap the bonds that would go on into the solid. It's free in the gas, so it lacks the solid's stiffness, crowding and neighbouring sites, and a cap that bends round and binds can set a value or a trend. Each molecule is taken as a monomer, though some dimerise, as many of Al's do. No site's model was checked against a measurement on a surface. So a small difference between two sites may be chance."], "members": [{"member": "MoO2Br2 + SiH(OSiH3)3 → Mo(OSi(OSiH3)3)(OH)Br2 (Mo(OSi(OSiH3)3)(OH)Br2 as a triplet)", "note": "In the product the new group has bent back and binds the metal again (Mo–O 2.27 Å, order 0.23), which lowers its enthalpy and entropy. A surface may not allow that, unless it's by a neighbouring group of the site itself. Its own record has other doubts.", "ωB97M-V": -161.2, "PW6B95-D3(BJ)": -140.7, "PBE0-D3(BJ)": -140.9, "r²SCAN-D4": -93.3}, {"member": "RuO4 + SiH(OSiH3)3 → RuO2(OSi(OSiH3)3)(OH)", "ωB97M-V": -399.6, "PW6B95-D3(BJ)": -359.1, "PBE0-D3(BJ)": -345.0, "r²SCAN-D4": -275.1}], "agreement": {"margin": 4.0, "all methods": {"on_each_member's_sign": {"agree": 2, "disagree": 0}, "on_each_pair's_order": {"agree": 1, "disagree": 0}}, "PW6B95-D3(BJ) against ωB97M-V": {"on_each_member's_sign": {"agree": 2, "disagree": 0}, "on_each_pair's_order": {"agree": 1, "disagree": 0}, "mean_difference": 30.5, "mean_absolute_difference_as_percent_of_the_mean_size": 10.9, "mean_absolute_difference_in_changes_between_members_as_percent_of_their_mean_size": 8.4}, "PBE0-D3(BJ) against ωB97M-V": {"on_each_member's_sign": {"agree": 2, "disagree": 0}, "on_each_pair's_order": {"agree": 1, "disagree": 0}, "mean_difference": 37.5, "mean_absolute_difference_as_percent_of_the_mean_size": 13.4, "mean_absolute_difference_in_changes_between_members_as_percent_of_their_mean_size": 14.4}, "r²SCAN-D4 against ωB97M-V": {"on_each_member's_sign": {"agree": 2, "disagree": 0}, "on_each_pair's_order": {"agree": 1, "disagree": 0}, "mean_difference": 96.2, "mean_absolute_difference_as_percent_of_the_mean_size": 34.3, "mean_absolute_difference_in_changes_between_members_as_percent_of_their_mean_size": 23.7}}}, {"quantity": "the enthalpy of the fastest path's highest saddle over the free reactants at 298 K, in kJ/mol", "methods_and_checks": ["Single points in def2-TZVPD in PySCF, on ωB97X-D3(BJ) structures (or in a few cases ωB97X-V's) that the learned potential OrbMol-v2 proposed, with harmonic thermal terms. Each is one reaction of free molecules in the gas, which was listed by rule, and the pair may react faster in another way. Against measurements on small molecules, ωB97M-V missed three of our five marks. Its reaction enthalpies are off by 7 kJ/mol on average (8%) in 27 cases with no transition metal, which passed, and by 20 (24%) in 14 with one, which missed. Its 16 rates of abstraction are off threefold on average, which passed. Its 12 other rates are off twentyfold, and their changes between like cases by 106%, which missed. The worst are its only two of transition metals: Ti(NMe2)4 with NH3 is ten million times too slow, for no known reason, and Fe(CO)4 with H2, which changes spin, 20,000 times too fast. Its 20 activation energies are off by 7 kJ/mol (42%), which missed. In that order CCSD(T), which lacks that Ti case, is off by 6%, 16%, elevenfold, eightfold and 21%. Four more cases have no calculated rate. Nearly all the rates are of silanes and germanes, and none is of Mo, W, Ru, Rh or Ir, nor of an exchange between centres, a silylation, an addition to an oxo or a transfer of O. The second reactant is a small molecule that stands for one site of a surface, and its other groups only cap the bonds that would go on into the solid. It's free in the gas, so it lacks the solid's stiffness, crowding and neighbouring sites, and a cap that bends round and binds can set a value or a trend. Each molecule is taken as a monomer, though some dimerise, as many of Al's do. No site's model was checked against a measurement on a surface. So a small difference between two sites may be chance."], "members": [{"member": "MoO2Br2 + SiH(OSiH3)3 → Mo(OSi(OSiH3)3)(OH)Br2 (Mo(OSi(OSiH3)3)(OH)Br2 as a triplet)", "note": "Its own record has doubts.", "ωB97M-V": 183.0, "PW6B95-D3(BJ)": 164.2, "PBE0-D3(BJ)": 156.4, "r²SCAN-D4": 152.8}, {"member": "RuO4 + SiH(OSiH3)3 → RuO2(OSi(OSiH3)3)(OH)", "ωB97M-V": 32.0, "PW6B95-D3(BJ)": 26.1, "PBE0-D3(BJ)": 22.2, "r²SCAN-D4": 21.7}], "agreement": {"margin": 4.0, "all methods": {"on_each_member's_sign": {"agree": 2, "disagree": 0}, "on_each_pair's_order": {"agree": 1, "disagree": 0}}, "PW6B95-D3(BJ) against ωB97M-V": {"on_each_member's_sign": {"agree": 2, "disagree": 0}, "on_each_pair's_order": {"agree": 1, "disagree": 0}, "mean_difference": -12.4, "mean_absolute_difference_as_percent_of_the_mean_size": 11.5, "mean_absolute_difference_in_changes_between_members_as_percent_of_their_mean_size": 8.5}, "PBE0-D3(BJ) against ωB97M-V": {"on_each_member's_sign": {"agree": 2, "disagree": 0}, "on_each_pair's_order": {"agree": 1, "disagree": 0}, "mean_difference": -18.2, "mean_absolute_difference_as_percent_of_the_mean_size": 16.9, "mean_absolute_difference_in_changes_between_members_as_percent_of_their_mean_size": 11.1}, "r²SCAN-D4 against ωB97M-V": {"on_each_member's_sign": {"agree": 2, "disagree": 0}, "on_each_pair's_order": {"agree": 1, "disagree": 0}, "mean_difference": -20.2, "mean_absolute_difference_as_percent_of_the_mean_size": 18.8, "mean_absolute_difference_in_changes_between_members_as_percent_of_their_mean_size": 13.2}}}]}